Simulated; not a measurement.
{"material": "I4/mmm K₂HgO₂(001) on P4₁2₁2 MgAs₄(101)", "family": "junctions of semiconductors and insulators", "design": {"substrate": "MgAs4", "film": "K2HgO2", "fit": 1}, "method": "One abrupt interface between two stoichiometric slabs in vacuum, at 0 K, with the film strained to the substrate. Indices are on the axes of each space group's standard setting. Each crystal was relaxed beforehand in r²SCAN+rVV10 in VASP. The learned potential PET-MAD ranked its faces and endings, and with D3 chose the arrangement, and but for magnetic metals and some other magnets set the film's thinning and inner displacements and each slab's far face, which DFT holds as they are. r²SCAN+rVV10 in our DFT code (PAW, 480 eV, dipole correction) relaxed up to 6 Å on each side of the interface, and the same atoms of each slab alone, for up to three pairs of endings. The values are those of the pair with the highest work of separation less the cost of its two cuts, which is the potential's less what the bare slabs gain in DFT. Band edges are those of the unstrained bulk crystals in HSE06, plus any spin–orbit shift from r²SCAN in VASP, lined up by the atoms' potentials in each slab's middle, and followed to the interface along any field there.", "check_against_measurements": {"summary": "The valence offsets were compared with published measurements on 103 pairs, whatever face was measured, and the conduction offsets on 40, many of them derived from measured gaps. They were 0.91 and 0.93 eV off (root mean square). Half of the valence offsets were within 0.38 eV, but 19 missed by over 1 eV, and the worst by 3.9 eV. Sorted afterwards, those with a face that is said to be made neutral by a partly filled plane, or with a warning of a field, did no better than predicting no change, and those with a gap of over 6 eV were about 1.2 eV off. The work and the dipole are unchecked. About a fifth of the library was added after this comparison: most of its magnets, ordered alloys and semimetals, every crystal of over 24 atoms, and those with Pr, Nd or a noble gas.", "properties": {"valence offset": {"bar": "missed, with a mean error in a change of 0.92 eV, against a bar of 0.35 and 1.76 for predicting no change", "least_change_taken_as_resolved": "0.95 eV"}, "conduction offset": {"bar": "missed, with a mean error in a change of 0.70 eV, against a bar of 0.35 and 1.42 for predicting no change", "least_change_taken_as_resolved": "0.95 eV"}}}, "known_limit": "Our DFT code often warns that a k-mesh, which is shifted off Γ, lacks the crystal's symmetry. For 107 bulk crystals with that warning, the HSE06 gaps were within 0.1 eV of VASP's. Its effect on the slabs is untested.", "warnings": ["Nothing tests how far the two crystals would react in time, or whether this interface could be grown. Other faces, endings or oxygen contents can give very different values."], "substrate": {"formula": "MgAs4", "space_group": "P4_12_12", "lattice_lengths_A": [5.401, 5.401, 15.846], "face": "(101)", "cells_in_the_ending": 1, "outer_planes_before_relaxing": "Mg, As₂ at 1.0 Å, MgAs₂ at 1.4 Å, As₂ at 2.3 Å", "on_the_relaxed_bare_face": "each element's outermost atom lies at a depth of 0.0 Å for As and 0.3 Å for Mg", "hse06_gap_eV": 1.4, "r2scan_rvv10_gap_without_spin_orbit_coupling_eV": 1.08, "spin_orbit_coupling_included": true, "bare_ionisation_energy_eV": 5.04, "bare_electron_affinity_eV": 3.64}, "film": {"formula": "K2HgO2", "space_group": "I4/mmm", "lattice_lengths_A": [3.856, 3.856, 13.988], "face": "(001)", "cells_in_the_ending": 1, "outer_planes_before_relaxing": "K, O at 0.4 Å, Hg at 2.4 Å", "on_the_relaxed_bare_face": "each element's outermost atom lies at a depth of 0.0 Å for K, 0.4 Å for O and 2.4 Å for Hg", "note": "The lattice lengths are the unstrained crystal's, and the bare levels the strained film's.", "hse06_gap_eV": 3.29, "r2scan_rvv10_gap_without_spin_orbit_coupling_eV": 2.36, "spin_orbit_coupling_included": true, "bare_ionisation_energy_eV": 3.9, "bare_electron_affinity_eV": 0.61}, "fit": "6 cells of K₂HgO₂(001) on 1 of MgAs₄(101), with [1-10] along [010], in 90.4 Å² and 190 atoms; the film is strained by +2.3% and −1.0% in the plane and +0.0% along its normal", "values": {"valence_offset_eV": -0.52, "conduction_offset_eV": 1.36, "work_of_separation_J_per_m2": 0.49, "shortest_distance_across_A": 1.91, "interface_dipole_eV": -1.67, "alignment": "straddling (type I), with the lower conduction edge in MgAs₄ and the higher valence edge in MgAs₄"}, "standard_errors": {}, "definitions": {"valence_offset_eV": "The film's valence edge less the substrate's.", "conduction_offset_eV": "The film's conduction edge less the substrate's.", "work_of_separation_J_per_m2": "The energy to part the interface into two relaxed slabs, with the film still strained.", "shortest_distance_across_A": "The shortest distance between an atom of the substrate and one of the film.", "interface_dipole_eV": "How far joining raises the film's levels against the substrate's, from where a common vacuum level puts them."}, "search": ["the learned potential PET-MAD, with D3's dispersion, relaxed 30 placings of 3 pairs of endings, and has a work of separation of 0.57 J/m² for this one", "MgAs₄ ends, before relaxing and in one cell of its face, in Mg, As₂ at 1.0 Å, MgAs₂ at 1.4 Å, As₂ at 2.3 Å", "K₂HgO₂ ends, before relaxing and in one cell of its face, in K, O at 0.4 Å, Hg at 2.4 Å"], "other_endings": ["in the same DFT with MgAs₄ ending in Mg, As at 0.4 Å, Mg at 1.3 Å, As at 1.6 Å (the cut goes through a plane of MgAs₂, and leaves it partly filled, with As), which ranks 0.05 J/m² behind: valence offset −1.45 eV, conduction offset +0.44 eV, dipole −2.74 eV and work of separation 0.41 J/m², with a bare ionisation energy of 5.18 eV for MgAs₄ and O–As nearest across (its joined cell's furthest atom, of Mg, moved 0.74 Å; less sure, for a field in a slab, next to no gap in the joined cell and states deep in a bare slab's gap)", "in the same DFT with MgAs₄ ending in As, Mg at 0.9 Å, MgAs at 1.3 Å, As₂ at 1.7 Å (the cut goes through a plane of MgAs₂, and leaves it partly filled, with As), which ranks 0.20 J/m² behind: valence offset −1.12 eV, conduction offset +0.76 eV, dipole −2.07 eV and work of separation 0.31 J/m², with a bare ionisation energy of 4.84 eV for MgAs₄ and O–As nearest across (its joined cell's furthest atom, of Mg, moved 0.93 Å; less sure, for a rearranged bare slab)"], "bonding": "shortest distance across 1.91 Å (O–Mg, the film's atom first); contacts within 1.17 times their covalent radii and 0.7 Å of both atoms' shortest: O–Mg 1.1 per nm² at 1.91 Å, K–As 8.8 per nm² at 3.37–3.67 Å, K–Mg 1.1 per nm² at 3.59 Å", "structure": {"cell_A": [[5.401, 0.0, 0.0], [0.0, 16.741, 0.0], [0.0, 0.0, 60.48]], "symbols": "Mg As As Mg As As As As As As As As As As As As Mg As As Mg Mg As As Mg As As As As As As As As As As As As Mg As As Mg Mg As As Mg As As As As As As As As As As As As Mg As As Mg Mg As As Mg As As As As As As As As As As As As Mg As As Mg Mg As As Mg As As As As As As As As As As As As Mg As As Mg K O Hg O K K O Hg O K K O Hg O K K O Hg O K K O Hg O K K O Hg O K K O Hg O K K O Hg O K K O Hg O K K O Hg O K K O Hg O K K O Hg O K K O Hg O K K O Hg O K K O Hg O K K O Hg O K K O Hg O K K O Hg O K", "substrate_atoms": 100, "positions_from_the_learned_potential_A": [[0.98, 0.73, 7.68], [5.22, 2.98, 7.4], [0.35, 9.46, 8.6], [1.52, 4.72, 8.41], [4.9, 15.33, 8.18], [3.16, 6.9, 8.13], [3.27, 0.22, 8.95], [5.27, 11.66, 9.08], [1.87, 12.97, 9.52], [2.43, 8.66, 9.64], [4.89, 6.1, 9.64], [4.6, 2.19, 9.63], [2.62, 3.39, 10.36], [0.44, 14.8, 10.37], [0.49, 7.89, 10.95], [2.22, 16.32, 11.05], [4.31, 10.13, 11.28], [3.62, 5.21, 11.55], [2.82, 12.31, 11.65], [1.04, 1.89, 11.85], [3.82, 14.71, 12.52], [0.12, 4.32, 12.71], [0.95, 11.47, 12.94], [1.63, 6.55, 13.1], [4.86, 0.36, 13.36], [3.24, 8.73, 13.36], [3.06, 1.87, 13.97], [5.28, 13.22, 14.24], [1.75, 14.67, 14.7], [2.34, 10.5, 14.74], [5.04, 7.9, 14.77], [4.45, 3.73, 14.81], [2.58, 5.19, 15.26], [0.36, 16.54, 15.53], [0.54, 9.68, 16.15], [2.16, 1.31, 16.15], [4.33, 11.86, 16.4], [3.65, 6.94, 16.57], [2.82, 14.09, 16.8], [1.07, 3.67, 16.94], [3.77, 16.48, 17.68], [0.12, 6.06, 17.82], [0.95, 13.21, 18.05], [1.63, 8.29, 18.22], [4.86, 2.1, 18.47], [3.24, 10.47, 18.47], [3.06, 3.61, 19.08], [5.28, 14.96, 19.36], [1.75, 16.42, 19.81], [2.34, 12.24, 19.85], [5.04, 9.65, 19.88], [4.45, 5.48, 19.92], [2.58, 6.93, 20.37], [0.36, 1.54, 20.65], [0.54, 11.42, 21.26], [2.16, 3.05, 21.26], [4.33, 13.6, 21.51], [3.65, 8.68, 21.68], [2.82, 15.83, 21.91], [1.07, 5.41, 22.05], [3.77, 1.48, 22.79], [0.12, 7.81, 22.93], [0.95, 14.95, 23.16], [1.63, 10.03, 23.33], [4.86, 3.84, 23.58], [3.24, 12.21, 23.58], [3.06, 5.36, 24.2], [5.28, 16.7, 24.47], [1.75, 1.42, 24.92], [2.34, 13.99, 24.96], [5.04, 11.39, 24.99], [4.45, 7.22, 25.03], [2.58, 8.68, 25.49], [0.36, 3.28, 25.76], [0.54, 13.16, 26.37], [2.16, 4.79, 26.37], [4.33, 15.34, 26.62], [3.65, 10.43, 26.79], [2.85, 0.8, 26.97], [1.13, 7.18, 27.24], [3.76, 3.28, 27.86], [0.11, 9.56, 28.09], [0.92, 16.69, 28.12], [1.6, 11.74, 28.46], [4.96, 5.58, 28.72], [3.17, 13.96, 28.73], [3.15, 7.06, 29.41], [5.39, 1.8, 29.3], [1.98, 2.99, 30.03], [2.16, 15.77, 30.01], [5.07, 13.2, 30.08], [4.55, 8.92, 30.23], [2.55, 10.23, 30.68], [0.62, 4.89, 30.79], [0.38, 15.05, 31.5], [2.31, 6.44, 31.6], [4.14, 0.48, 31.15], [3.0, 12.45, 31.16], [2.48, 2.21, 32.28], [4.02, 4.38, 32.57], [4.7, 7.32, 53.08], [2.0, 7.31, 52.67], [1.99, 7.31, 50.69], [1.99, 7.31, 48.72], [4.69, 7.31, 48.35], [1.99, 7.31, 46.11], [4.69, 7.31, 45.72], [4.69, 7.31, 43.73], [4.69, 7.31, 41.74], [1.99, 7.31, 41.35], [4.69, 7.31, 39.11], [1.99, 7.26, 38.8], [2.0, 7.34, 36.82], [2.0, 7.37, 34.86], [4.75, 7.66, 34.03], [4.7, 12.9, 53.08], [2.0, 12.89, 52.67], [1.99, 12.89, 50.69], [1.99, 12.89, 48.72], [4.69, 12.89, 48.35], [1.99, 12.89, 46.11], [4.69, 12.89, 45.72], [4.69, 12.89, 43.73], [4.69, 12.89, 41.74], [1.99, 12.89, 41.35], [4.69, 12.89, 39.11], [1.99, 12.89, 38.76], [2.06, 12.89, 36.79], [2.15, 12.92, 34.83], [4.86, 12.94, 34.25], [2.0, 10.11, 53.08], [4.7, 10.1, 52.67], [4.69, 10.1, 50.69], [4.69, 10.1, 48.72], [1.99, 10.1, 48.35], [4.69, 10.1, 46.11], [1.99, 10.1, 45.72], [1.99, 10.1, 43.73], [1.99, 10.1, 41.74], [4.69, 10.1, 41.35], [1.99, 10.1, 39.11], [4.69, 10.06, 38.75], [4.73, 10.13, 36.77], [4.78, 10.2, 34.81], [2.08, 10.18, 34.25], [4.7, 1.73, 53.08], [2.0, 1.73, 52.67], [1.99, 1.73, 50.69], [1.99, 1.73, 48.72], [4.69, 1.73, 48.35], [1.99, 1.73, 46.11], [4.69, 1.73, 45.72], [4.69, 1.73, 43.73], [4.69, 1.73, 41.74], [1.99, 1.73, 41.35], [4.69, 1.73, 39.11], [1.98, 1.76, 38.86], [2.12, 1.77, 36.89], [2.26, 1.85, 34.94], [4.99, 1.57, 34.46], [2.0, 15.69, 53.08], [4.7, 15.68, 52.67], [4.69, 15.68, 50.69], [4.69, 15.68, 48.72], [1.99, 15.68, 48.35], [4.69, 15.68, 46.11], [1.99, 15.68, 45.72], [1.99, 15.68, 43.73], [1.99, 15.68, 41.74], [4.69, 15.68, 41.35], [1.99, 15.68, 39.11], [4.68, 15.7, 38.77], [4.76, 15.68, 36.79], [4.86, 15.69, 34.83], [2.15, 15.63, 34.31], [2.0, 4.53, 53.08], [4.7, 4.52, 52.67], [4.69, 4.52, 50.69], [4.69, 4.52, 48.72], [1.99, 4.52, 48.35], [4.69, 4.52, 46.11], [1.99, 4.52, 45.72], [1.99, 4.52, 43.73], [1.99, 4.52, 41.74], [4.69, 4.52, 41.35], [1.99, 4.52, 39.11], [4.64, 4.51, 38.35], [4.53, 4.6, 36.4], [4.53, 4.67, 34.39], [1.76, 4.66, 34.52]], "relaxed_positions_A": [[0.98, 0.73, 7.68], [5.22, 2.98, 7.4], [0.35, 9.46, 8.6], [1.52, 4.72, 8.41], [4.9, 15.33, 8.18], [3.16, 6.9, 8.13], [3.27, 0.22, 8.95], [5.27, 11.66, 9.08], [1.87, 12.97, 9.52], [2.43, 8.66, 9.64], [4.89, 6.1, 9.64], [4.6, 2.19, 9.63], [2.62, 3.39, 10.36], [0.44, 14.8, 10.37], [0.49, 7.89, 10.95], [2.22, 16.32, 11.05], [4.31, 10.13, 11.28], [3.62, 5.21, 11.55], [2.82, 12.31, 11.65], [1.04, 1.89, 11.85], [3.82, 14.71, 12.52], [0.12, 4.32, 12.71], [0.95, 11.47, 12.94], [1.63, 6.55, 13.1], [4.86, 0.36, 13.36], [3.24, 8.73, 13.36], [3.06, 1.87, 13.97], [5.28, 13.22, 14.24], [1.75, 14.67, 14.7], [2.34, 10.5, 14.74], [5.04, 7.9, 14.77], [4.45, 3.73, 14.81], [2.58, 5.19, 15.26], [0.36, 16.54, 15.53], [0.54, 9.68, 16.15], [2.16, 1.31, 16.15], [4.33, 11.86, 16.4], [3.65, 6.94, 16.57], [2.82, 14.09, 16.8], [1.07, 3.67, 16.94], [3.77, 16.48, 17.68], [0.12, 6.06, 17.82], [0.95, 13.21, 18.05], [1.63, 8.29, 18.22], [4.86, 2.1, 18.47], [3.24, 10.47, 18.47], [3.06, 3.61, 19.08], [5.28, 14.96, 19.36], [1.75, 16.42, 19.81], [2.34, 12.24, 19.85], [5.04, 9.65, 19.88], [4.45, 5.48, 19.92], [2.58, 6.93, 20.37], [0.36, 1.54, 20.65], [0.54, 11.42, 21.26], [2.16, 3.05, 21.26], [4.33, 13.6, 21.51], [3.65, 8.68, 21.68], [2.82, 15.83, 21.91], [1.07, 5.41, 22.05], [3.77, 1.48, 22.79], [0.12, 7.81, 22.93], [0.95, 14.95, 23.16], [1.63, 10.03, 23.33], [4.86, 3.84, 23.58], [3.24, 12.21, 23.58], [3.06, 5.36, 24.2], [5.28, 16.7, 24.47], [1.75, 1.42, 24.92], [2.34, 13.99, 24.96], [5.04, 11.39, 24.99], [4.45, 7.22, 25.03], [2.58, 8.68, 25.49], [0.36, 3.28, 25.76], [0.54, 13.16, 26.37], [2.16, 4.79, 26.37], [4.33, 15.34, 26.62], [3.65, 10.43, 26.79], [2.85, 0.8, 26.99], [1.15, 7.16, 27.27], [3.76, 3.29, 27.86], [0.08, 9.53, 28.1], [0.92, 16.69, 28.14], [1.61, 11.66, 28.41], [4.97, 5.58, 28.75], [3.13, 13.91, 28.87], [3.15, 7.06, 29.44], [5.38, 1.81, 29.31], [1.95, 3.0, 30.03], [2.17, 15.81, 30.06], [5.17, 13.28, 30.15], [4.51, 8.96, 30.26], [2.5, 10.28, 30.7], [0.63, 4.91, 30.84], [0.4, 15.11, 31.58], [2.33, 6.45, 31.63], [4.15, 0.54, 31.21], [3.07, 12.52, 31.15], [2.45, 2.22, 32.28], [4.03, 4.36, 32.61], [4.71, 7.33, 53.13], [2.01, 7.33, 52.72], [2.01, 7.33, 50.75], [2.0, 7.33, 48.78], [4.7, 7.33, 48.4], [2.0, 7.33, 46.16], [4.7, 7.33, 45.77], [4.7, 7.33, 43.78], [4.7, 7.33, 41.79], [2.0, 7.33, 41.41], [4.7, 7.33, 39.17], [2.0, 7.29, 38.84], [2.0, 7.34, 36.87], [1.99, 7.35, 34.91], [4.72, 7.64, 34.15], [4.71, 12.91, 53.13], [2.01, 12.91, 52.72], [2.01, 12.91, 50.75], [2.0, 12.91, 48.78], [4.7, 12.91, 48.4], [2.0, 12.91, 46.16], [4.7, 12.91, 45.77], [4.7, 12.91, 43.78], [4.7, 12.91, 41.79], [2.0, 12.91, 41.41], [4.7, 12.91, 39.17], [2.0, 12.91, 38.79], [2.07, 12.9, 36.82], [2.13, 12.92, 34.86], [4.84, 12.92, 34.34], [2.01, 10.12, 53.13], [4.71, 10.12, 52.72], [4.71, 10.12, 50.75], [4.7, 10.12, 48.78], [2.0, 10.12, 48.4], [4.7, 10.12, 46.16], [2.0, 10.12, 45.77], [2.0, 10.12, 43.78], [2.0, 10.12, 41.79], [4.7, 10.12, 41.41], [2.0, 10.12, 39.17], [4.7, 10.09, 38.78], [4.73, 10.14, 36.81], [4.76, 10.2, 34.85], [2.06, 10.18, 34.31], [4.71, 1.75, 53.13], [2.01, 1.75, 52.72], [2.01, 1.75, 50.75], [2.0, 1.75, 48.78], [4.7, 1.75, 48.4], [2.0, 1.75, 46.16], [4.7, 1.75, 45.77], [4.7, 1.75, 43.78], [4.7, 1.75, 41.79], [2.0, 1.75, 41.41], [4.7, 1.75, 39.17], [2.0, 1.78, 38.93], [2.11, 1.8, 36.97], [2.19, 1.87, 35.03], [4.93, 1.59, 34.56], [2.01, 15.7, 53.13], [4.71, 15.7, 52.72], [4.71, 15.7, 50.75], [4.7, 15.7, 48.78], [2.0, 15.7, 48.4], [4.7, 15.7, 46.16], [2.0, 15.7, 45.77], [2.0, 15.7, 43.78], [2.0, 15.7, 41.79], [4.7, 15.7, 41.41], [2.0, 15.7, 39.17], [4.7, 15.72, 38.79], [4.76, 15.69, 36.83], [4.84, 15.69, 34.86], [2.15, 15.63, 34.42], [2.01, 4.54, 53.13], [4.71, 4.54, 52.72], [4.71, 4.54, 50.75], [4.7, 4.54, 48.78], [2.0, 4.54, 48.4], [4.7, 4.54, 46.16], [2.0, 4.54, 45.77], [2.0, 4.54, 43.78], [2.0, 4.54, 41.79], [4.7, 4.54, 41.41], [2.0, 4.54, 39.17], [4.65, 4.53, 38.4], [4.54, 4.59, 36.46], [4.53, 4.64, 34.44], [1.76, 4.65, 34.6]], "largest_force_eV_per_A": 0.059}, "run_times": ["structure search with the learned potential PET-MAD and D3 (190 atoms): 376 s on 16 vCPUs (Intel Xeon).", "r²SCAN+rVV10 potentials and edges of a bulk crystal in our DFT code, 2 runs (5 to 20 atoms): 7 to 9 s each on 16 vCPUs (AMD EPYC).", "HSE06 band edges of a bulk crystal in our DFT code, 2 runs (5 to 20 atoms): 10 to 27 s each on 16 vCPUs (AMD EPYC).", "r²SCAN+rVV10 relaxation of a slab in our DFT code, 7 runs (90 to 190 atoms): 173 to 2,838 s each on 16 vCPUs (Intel Xeon).", "r²SCAN+rVV10 single point of a slab in our DFT code, 7 runs (90 to 190 atoms): 144 to 693 s each on 16 vCPUs (Intel Xeon)."]}